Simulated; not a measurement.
{"series": "added HBr, on bare rutile TiO₂(110)", "what_changes": "the coverage", "about": "These values are gathered from the members' own records, and the series may have further members that aren't given here. A pair of members is compared in the methods that have both. The methods disagree on it if two put it in opposite orders, each by more than any stated margin, and it's otherwise too close to tell if one is within that margin. Signs are counted likewise. A percentage is null where the mean size is within the margin. Agreement between methods doesn't show that they're right.", "quantities": [{"quantity": "the mean energy of HBr(g) → HBr(surface, split or whole), in eV", "methods_and_checks": ["r²SCAN+rVV10, on the lowest structures that a search on learned potentials and DFT's relaxations found. A mean or a change counts from the starting surface. RPBE, rev-vdW-DF2 and HSE06 are single points on the r²SCAN+rVV10 structures and lattice, and of those only rev-vdW-DF2 has dispersion. The cell keeps the untreated lattice, so a modified layer can be strained. Energies have no zero-point, thermal or spin–orbit terms, and none is a barrier. These values haven't been checked against measurements."], "members": [{"member": "0.9 per nm², or 1/6 for each (1×1) cell of the unreconstructed face", "note": "The added atoms lie on the surface, and break none of its back bonds. Still whole: 0 of the 1 HBr.", "r²SCAN+rVV10": -1.6, "RPBE": -0.74, "rev-vdW-DF2": -1.38, "HSE06": -1.27}, {"member": "1.7 per nm², or 1/3 for each (1×1) cell of the unreconstructed face", "note": "The added atoms lie on the surface, and break none of its back bonds. Still whole: 0 of the 2 HBr.", "r²SCAN+rVV10": -1.55, "RPBE": -0.68, "rev-vdW-DF2": -1.33, "HSE06": -1.21}, {"member": "2.6 per nm², or 1/2 for each (1×1) cell of the unreconstructed face", "note": "The added atoms lie on the surface, and break none of its back bonds. Still whole: 0 of the 3 HBr.", "r²SCAN+rVV10": -1.44, "RPBE": -0.54, "rev-vdW-DF2": -1.23, "HSE06": -1.07}, {"member": "3.5 per nm², or 2/3 for each (1×1) cell of the unreconstructed face", "note": "Back bonds broken in the cell: 3. Added atoms that lie beneath a neighbour, other than H on N, O or a halogen: 0. Still whole: 0 of the 4 HBr. New bonds among the surface's own atoms: 1 Ti–O. A structure with no broken back bond, and no added atom beneath a neighbour, is within 0.01 eV for each added atom, which is too near to rank. Formed, and still on the surface: 1 H₂O (1 bonded to an atom of the surface).", "r²SCAN+rVV10": -1.37, "RPBE": -0.47, "rev-vdW-DF2": -1.17, "HSE06": -1.0}, {"member": "5.2 per nm², or 1 for each (1×1) cell of the unreconstructed face", "note": "Back bonds broken in the cell: 4. Added atoms that lie beneath a neighbour, other than H on N, O or a halogen: 0. Still whole: 0 of the 6 HBr. New bonds among the surface's own atoms: 2 Ti–O. Formed, and still on the surface: 2 H₂O (2 bonded to an atom of the surface).", "r²SCAN+rVV10": -1.16, "RPBE": -0.18, "rev-vdW-DF2": -0.97, "HSE06": -0.75}, {"member": "7.8 per nm², or 3/2 for each (1×1) cell of the unreconstructed face", "note": "Back bonds broken in the cell: 4. Added atoms that lie beneath a neighbour, other than H on N, O or a halogen: 0. Still whole: 2 of the 9 HBr. New bonds among the surface's own atoms: 2 Ti–O. Formed, and still on the surface: 2 H₂O (2 bonded to an atom of the surface).", "r²SCAN+rVV10": -0.88, "RPBE": -0.07, "rev-vdW-DF2": -0.74, "HSE06": -0.51}], "agreement": {"margin": 0.03, "all methods": {"on_each_member's_sign": {"agree": 6, "disagree": 0}, "on_each_pair's_order": {"agree": 15, "disagree": 0}}, "RPBE against r²SCAN+rVV10": {"on_each_member's_sign": {"agree": 6, "disagree": 0}, "on_each_pair's_order": {"agree": 15, "disagree": 0}, "mean_difference": 0.887, "mean_absolute_difference_as_percent_of_the_mean_size": 66.5, "mean_absolute_difference_in_changes_between_members_as_percent_of_their_mean_size": 20.7}, "rev-vdW-DF2 against r²SCAN+rVV10": {"on_each_member's_sign": {"agree": 6, "disagree": 0}, "on_each_pair's_order": {"agree": 15, "disagree": 0}, "mean_difference": 0.197, "mean_absolute_difference_as_percent_of_the_mean_size": 14.8, "mean_absolute_difference_in_changes_between_members_as_percent_of_their_mean_size": 10.3}, "HSE06 against r²SCAN+rVV10": {"on_each_member's_sign": {"agree": 6, "disagree": 0}, "on_each_pair's_order": {"agree": 15, "disagree": 0}, "mean_difference": 0.365, "mean_absolute_difference_as_percent_of_the_mean_size": 27.4, "mean_absolute_difference_in_changes_between_members_as_percent_of_their_mean_size": 10.1}}}, {"quantity": "the rise of the vacuum level over the slab's inside, in eV", "methods_and_checks": [{"for": ["0.9 per nm², or 1/6 for each (1×1) cell of the unreconstructed face", "1.7 per nm², or 1/3 for each (1×1) cell of the unreconstructed face", "2.6 per nm², or 1/2 for each (1×1) cell of the unreconstructed face"], "about": "r²SCAN+rVV10, on the lowest structures that a search on learned potentials and DFT's relaxations found. A mean or a change counts from the starting surface. RPBE, rev-vdW-DF2 and HSE06 are single points on the r²SCAN+rVV10 structures and lattice, and of those only rev-vdW-DF2 has dispersion. The cell keeps the untreated lattice, so a modified layer can be strained. Energies have no zero-point, thermal or spin–orbit terms, and none is a barrier. These values haven't been checked against measurements."}, {"for": ["3.5 per nm², or 2/3 for each (1×1) cell of the unreconstructed face", "5.2 per nm², or 1 for each (1×1) cell of the unreconstructed face", "7.8 per nm², or 3/2 for each (1×1) cell of the unreconstructed face"], "about": "r²SCAN+rVV10, on the lowest structures that a search on learned potentials and DFT's relaxations found. A mean or a change counts from the starting surface. RPBE, rev-vdW-DF2 and HSE06 are single points on the r²SCAN+rVV10 structures and lattice, and of those only rev-vdW-DF2 has dispersion. The cell keeps the untreated lattice, so a modified layer can be strained. Energies have no zero-point, thermal or spin–orbit terms, and none is a barrier. These values haven't been checked against measurements. A rebuilt layer's shift of levels depends on the structure that its search ended in, which all the methods share. In 76 such layers a second search moved it by a mean 22% (0.24 eV) in r²SCAN+rVV10, and by up to 2 eV, with a change of sign. It moved 78 plain overlayers' shifts by a mean 4%, and seven of those by 0.05 to 0.5 eV."}], "members": [{"member": "0.9 per nm², or 1/6 for each (1×1) cell of the unreconstructed face", "r²SCAN+rVV10": 0.14, "RPBE": 0.16, "rev-vdW-DF2": 0.11, "HSE06": 0.15}, {"member": "1.7 per nm², or 1/3 for each (1×1) cell of the unreconstructed face", "r²SCAN+rVV10": 0.28, "RPBE": 0.32, "rev-vdW-DF2": 0.22, "HSE06": 0.29}, {"member": "2.6 per nm², or 1/2 for each (1×1) cell of the unreconstructed face", "r²SCAN+rVV10": 0.47, "RPBE": 0.5, "rev-vdW-DF2": 0.38, "HSE06": 0.5}, {"member": "3.5 per nm², or 2/3 for each (1×1) cell of the unreconstructed face", "r²SCAN+rVV10": 0.53, "RPBE": 0.57, "rev-vdW-DF2": 0.43, "HSE06": 0.55}, {"member": "5.2 per nm², or 1 for each (1×1) cell of the unreconstructed face", "r²SCAN+rVV10": 0.58, "RPBE": 0.59, "rev-vdW-DF2": 0.45, "HSE06": 0.62}, {"member": "7.8 per nm², or 3/2 for each (1×1) cell of the unreconstructed face", "r²SCAN+rVV10": 1.39, "RPBE": 1.38, "rev-vdW-DF2": 1.19, "HSE06": 1.52}], "agreement": {"margin": 0.03, "all methods": {"on_each_member's_sign": {"agree": 6, "disagree": 0}, "on_each_pair's_order": {"agree": 14, "disagree": 0, "too_close_to_tell": 1}}, "RPBE against r²SCAN+rVV10": {"on_each_member's_sign": {"agree": 6, "disagree": 0}, "on_each_pair's_order": {"agree": 14, "disagree": 0, "too_close_to_tell": 1}, "mean_difference": 0.0217, "mean_absolute_difference_as_percent_of_the_mean_size": 4.4, "mean_absolute_difference_in_changes_between_members_as_percent_of_their_mean_size": 4.9}, "rev-vdW-DF2 against r²SCAN+rVV10": {"on_each_member's_sign": {"agree": 6, "disagree": 0}, "on_each_pair's_order": {"agree": 14, "disagree": 0, "too_close_to_tell": 1}, "mean_difference": -0.102, "mean_absolute_difference_as_percent_of_the_mean_size": 18.0, "mean_absolute_difference_in_changes_between_members_as_percent_of_their_mean_size": 14.8}, "HSE06 against r²SCAN+rVV10": {"on_each_member's_sign": {"agree": 6, "disagree": 0}, "on_each_pair's_order": {"agree": 15, "disagree": 0}, "mean_difference": 0.04, "mean_absolute_difference_as_percent_of_the_mean_size": 7.1, "mean_absolute_difference_in_changes_between_members_as_percent_of_their_mean_size": 9.7}}}, {"quantity": "the energy to take off H₂O(g), in eV", "methods_and_checks": ["r²SCAN+rVV10. Each value is one local removal from the lowest structure that a search found, with ligands from within 5 Å. What stays behind was only relaxed, so a value is an upper bound, and can jump by several eV between members with the atom that was within reach and how well its hole heals. All the methods share those structures, so their agreement doesn't make such a jump a trend in etching. None has been checked against a measurement. RPBE, rev-vdW-DF2 and HSE06 are single points on the r²SCAN+rVV10 structures and lattice, and of those only rev-vdW-DF2 has dispersion. The cell keeps the untreated lattice, so a modified layer can be strained. Energies have no zero-point, thermal or spin–orbit terms, and none is a barrier."], "members": [{"member": "1.7 per nm², or 1/3 for each (1×1) cell of the unreconstructed face", "note": "Bonds cut: 3 Ti–O and 2 O–H. It had none of its 2 ligands, and took 2 from other atoms. With the rest in its lowest known form it would be 1.75 eV in r²SCAN+rVV10.", "r²SCAN+rVV10": 3.18, "RPBE": 2.21, "rev-vdW-DF2": 2.85, "HSE06": 2.86}, {"member": "2.6 per nm², or 1/2 for each (1×1) cell of the unreconstructed face", "note": "Bonds cut: 2 Ti–O and 1 O–H. It had 1 of its 2 ligands, and took 1 from other atoms.", "r²SCAN+rVV10": 2.31, "RPBE": 1.08, "rev-vdW-DF2": 1.95, "HSE06": 1.93}, {"member": "3.5 per nm², or 2/3 for each (1×1) cell of the unreconstructed face", "note": "Bonds cut: 1 Ti–O. It had 2 of its 2 ligands already.", "r²SCAN+rVV10": 1.49, "RPBE": 0.6, "rev-vdW-DF2": 1.29, "HSE06": 1.14}, {"member": "5.2 per nm², or 1 for each (1×1) cell of the unreconstructed face", "note": "Bonds cut: 1 Ti–O. It had 2 of its 2 ligands already.", "r²SCAN+rVV10": 1.15, "RPBE": 0.15, "rev-vdW-DF2": 0.94, "HSE06": 0.79}, {"member": "7.8 per nm², or 3/2 for each (1×1) cell of the unreconstructed face", "note": "Bonds cut: 2 Ti–O and 1 O–H. It had 1 of its 2 ligands, and took 1 from other atoms.", "r²SCAN+rVV10": 0.78, "RPBE": 0.29, "rev-vdW-DF2": 0.7, "HSE06": 0.5}], "agreement": {"margin": 0.03, "all methods": {"on_each_member's_sign": {"agree": 5, "disagree": 0}, "on_each_pair's_order": {"agree": 9, "disagree": 1}}, "RPBE against r²SCAN+rVV10": {"on_each_member's_sign": {"agree": 5, "disagree": 0}, "on_each_pair's_order": {"agree": 9, "disagree": 1}, "mean_difference": -0.916, "mean_absolute_difference_as_percent_of_the_mean_size": 51.4, "mean_absolute_difference_in_changes_between_members_as_percent_of_their_mean_size": 26.7}, "rev-vdW-DF2 against r²SCAN+rVV10": {"on_each_member's_sign": {"agree": 5, "disagree": 0}, "on_each_pair's_order": {"agree": 10, "disagree": 0}, "mean_difference": -0.236, "mean_absolute_difference_as_percent_of_the_mean_size": 13.2, "mean_absolute_difference_in_changes_between_members_as_percent_of_their_mean_size": 11.6}, "HSE06 against r²SCAN+rVV10": {"on_each_member's_sign": {"agree": 5, "disagree": 0}, "on_each_pair's_order": {"agree": 10, "disagree": 0}, "mean_difference": -0.338, "mean_absolute_difference_as_percent_of_the_mean_size": 19.0, "mean_absolute_difference_in_changes_between_members_as_percent_of_their_mean_size": 4.0}}}, {"quantity": "the energy to take off TiBr₄(g), in eV", "methods_and_checks": ["r²SCAN+rVV10. Each value is one local removal from the lowest structure that a search found, with ligands from within 5 Å. What stays behind was only relaxed, so a value is an upper bound, and can jump by several eV between members with the atom that was within reach and how well its hole heals. All the methods share those structures, so their agreement doesn't make such a jump a trend in etching. None has been checked against a measurement. RPBE, rev-vdW-DF2 and HSE06 are single points on the r²SCAN+rVV10 structures and lattice, and of those only rev-vdW-DF2 has dispersion. The cell keeps the untreated lattice, so a modified layer can be strained. Energies have no zero-point, thermal or spin–orbit terms, and none is a barrier."], "members": [{"member": "5.2 per nm², or 1 for each (1×1) cell of the unreconstructed face", "note": "Bonds cut: 5 Ti–O and 4 Ti–Br. It had 1 of its 4 ligands, and took 3 from other atoms. With the rest in its lowest known form it would be 3.47 eV in r²SCAN+rVV10.", "r²SCAN+rVV10": 3.73, "RPBE": -0.82, "rev-vdW-DF2": 2.93, "HSE06": 1.89}, {"member": "7.8 per nm², or 3/2 for each (1×1) cell of the unreconstructed face", "note": "Bonds cut: 6 Ti–O, 2 Br–H and 3 Ti–Br. It had none of its 4 ligands, and took 4 from other atoms. With the rest in its lowest known form it would be 2.25 eV in r²SCAN+rVV10.", "r²SCAN+rVV10": 2.53, "RPBE": -1.81, "rev-vdW-DF2": 1.86, "HSE06": 0.64}], "agreement": {"margin": 0.03, "all methods": {"on_each_member's_sign": {"agree": 0, "disagree": 2}, "on_each_pair's_order": {"agree": 1, "disagree": 0}}, "RPBE against r²SCAN+rVV10": {"on_each_member's_sign": {"agree": 0, "disagree": 2}, "on_each_pair's_order": {"agree": 1, "disagree": 0}, "mean_difference": -4.45, "mean_absolute_difference_as_percent_of_the_mean_size": 142.0, "mean_absolute_difference_in_changes_between_members_as_percent_of_their_mean_size": 17.5}, "rev-vdW-DF2 against r²SCAN+rVV10": {"on_each_member's_sign": {"agree": 2, "disagree": 0}, "on_each_pair's_order": {"agree": 1, "disagree": 0}, "mean_difference": -0.735, "mean_absolute_difference_as_percent_of_the_mean_size": 23.5, "mean_absolute_difference_in_changes_between_members_as_percent_of_their_mean_size": 10.8}, "HSE06 against r²SCAN+rVV10": {"on_each_member's_sign": {"agree": 2, "disagree": 0}, "on_each_pair's_order": {"agree": 1, "disagree": 0}, "mean_difference": -1.86, "mean_absolute_difference_as_percent_of_the_mean_size": 59.6, "mean_absolute_difference_in_changes_between_members_as_percent_of_their_mean_size": 4.2}}}]}